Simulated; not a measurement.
{"material": "amorphous Si₆₂Al₃₃La₅ oxide", "family": "silicate, aluminate and oxynitride glasses", "design": {"Al": 33, "Mg": 0, "Sr": 0, "La": 5, "Y": 0, "Sc": 0, "Ta": 0, "Ti": 0, "nitrogen": 0}, "nominal_atomic_percent": {"Si": 22.06, "Al": 11.74, "La": 1.78, "O": 64.41}, "method": "One small cell of this glass, which a learned potential quenched from the melt. r²SCAN in the DFT code relaxed the atoms without spin, in a cell whose volume the potential had set, and HSE06 was run on the result. A gap lies between a cell's highest filled and lowest empty levels at Γ, so tail and defect states count. The formation energy is from the elements' crystals and O₂ and N₂ molecules, with no correction. The quench is many orders of magnitude faster than any real melt's, and the glass has no hydrogen or pores, so a deposited film may be denser or lighter. This composition may crystallise or unmix when it is really melted.", "check_against_measurements": "None of these values has been checked against measurements.", "atoms_in_the_cell": {"Al": 10, "La": 2, "O": 52, "Si": 17}, "shows_crystalline_order": false, "formation_energy_ev_per_atom": -3.039, "r2scan_gap_ev": 3.907, "hse06_gap_ev": 5.79, "relaxation": {"converged": true, "steps": 9, "energy_change_ev": -0.128, "largest_force_left_ev_per_angstrom": 0.017}, "structure_from_the_learned_potential": {"cubic_cell_side_angstrom": 10.501, "positions_angstrom": {"Al": [[10.32, 5.078, 4.051], [7.387, 3.011, 10.02], [2.393, 8.308, 7.913], [10.425, 0.051, 8.43], [1.422, 0.484, 6.398], [5.128, 1.788, 1.129], [1.442, 3.001, 8.465], [7.656, 10.464, 2.342], [8.136, 3.544, 2.812], [8.401, 8.389, 7.919]], "La": [[0.166, 5.994, 8.955], [10.441, 2.372, 1.115]], "O": [[4.671, 4.865, 3.55], [0.739, 1.513, 7.768], [10.296, 8.249, 1.125], [5.796, 3.488, 5.506], [7.224, 9.479, 3.669], [6.034, 0.123, 7.681], [1.946, 6.79, 7.101], [8.782, 10.188, 7.668], [10.311, 6.441, 2.999], [2.784, 9.682, 0.977], [6.966, 5.611, 6.824], [9.35, 0.516, 2.728], [1.32, 5.219, 4.891], [9.906, 3.699, 2.992], [6.723, 8.246, 7.894], [7.616, 1.747, 6.408], [5.517, 2.877, 10.324], [0.359, 0.536, 5.036], [4.168, 7.574, 0.272], [10.255, 0.041, 10.17], [7.785, 1.63, 9.064], [7.845, 7.518, 5.233], [5.308, 4.046, 8.117], [3.601, 4.864, 6.004], [9.123, 5.111, 5.318], [3.451, 1.655, 1.33], [9.19, 6.9, 7.287], [2.014, 7.35, 1.8], [3.065, 0.626, 5.992], [5.556, 8.809, 5.647], [8.024, 9.583, 0.863], [1.337, 4.401, 7.413], [7.526, 2.3, 3.839], [5.696, 5.802, 1.34], [9.315, 8.237, 9.39], [6.334, 0.922, 1.793], [8.163, 3.03, 1.08], [5.517, 0.985, 4.976], [1.887, 7.845, 9.606], [3.595, 0.083, 3.458], [0.456, 3.694, 9.77], [4.033, 8.804, 7.789], [1.144, 9.566, 7.526], [7.311, 5.012, 3.122], [5.83, 7.207, 3.579], [3.854, 4.964, 10.154], [7.756, 4.455, 9.097], [1.297, 0.792, 2.513], [3.573, 2.644, 4.388], [0.578, 8.966, 3.484], [5.91, 6.279, 9.258], [3.097, 2.723, 8.963]], "Si": [[2.066, 5.354, 6.28], [7.492, 0.826, 7.717], [0.173, 0.045, 3.532], [4.384, 3.988, 4.879], [5.517, 9.097, 7.262], [5.91, 5.734, 2.929], [2.682, 8.118, 0.527], [6.65, 2.14, 5.156], [3.938, 1.071, 4.737], [2.823, 0.369, 2.072], [4.912, 6.186, 0.012], [4.345, 3.628, 9.341], [9.405, 9.205, 0.21], [8.279, 6.207, 6.076], [6.524, 5.131, 8.281], [0.538, 7.708, 2.442], [6.601, 8.296, 4.507]]}}, "structure_relaxed_by_dft": {"cubic_cell_side_angstrom": 10.501, "positions_angstrom": {"Al": [[10.326, 5.121, 4.058], [7.378, 3.01, 10.069], [2.409, 8.307, 7.921], [10.431, 0.061, 8.411], [1.444, 0.467, 6.374], [5.083, 1.727, 1.096], [1.445, 3.005, 8.436], [7.636, 10.447, 2.324], [8.16, 3.563, 2.835], [8.412, 8.401, 7.943]], "La": [[0.201, 5.98, 8.921], [10.476, 2.381, 1.141]], "O": [[4.631, 4.858, 3.528], [0.753, 1.512, 7.736], [10.307, 8.387, 1.176], [5.82, 3.53, 5.452], [7.195, 9.44, 3.631], [6.033, 0.114, 7.652], [1.956, 6.78, 7.127], [8.771, 10.207, 7.685], [10.221, 6.483, 2.996], [2.761, 9.621, 1.051], [7.009, 5.598, 6.859], [9.354, 0.457, 2.72], [1.349, 5.295, 4.864], [9.937, 3.744, 2.986], [6.741, 8.237, 7.873], [7.614, 1.812, 6.456], [5.486, 2.876, 10.352], [0.367, 0.534, 5.032], [4.146, 7.543, 0.31], [10.26, 0.09, 10.147], [7.74, 1.627, 9.103], [7.807, 7.48, 5.198], [5.351, 4.008, 8.126], [3.607, 4.865, 6.013], [9.142, 5.118, 5.339], [3.404, 1.607, 1.288], [9.204, 6.943, 7.266], [1.944, 7.258, 1.77], [3.096, 0.601, 6.006], [5.547, 8.795, 5.635], [7.998, 9.641, 0.794], [1.335, 4.405, 7.382], [7.592, 2.314, 3.878], [5.676, 5.708, 1.309], [9.352, 8.257, 9.399], [6.313, 0.954, 1.827], [8.208, 3.021, 1.104], [5.554, 1.02, 4.988], [1.891, 7.861, 9.612], [3.626, 0.116, 3.464], [0.496, 3.697, 9.763], [4.051, 8.789, 7.803], [1.154, 9.56, 7.516], [7.287, 5.008, 3.133], [5.786, 7.198, 3.533], [3.819, 4.958, 10.098], [7.749, 4.463, 9.162], [1.289, 0.784, 2.522], [3.569, 2.645, 4.435], [0.636, 8.947, 3.521], [5.881, 6.27, 9.251], [3.108, 2.708, 8.907]], "Si": [[2.08, 5.37, 6.263], [7.473, 0.846, 7.736], [0.175, 0.012, 3.538], [4.386, 3.999, 4.873], [5.53, 9.085, 7.242], [5.882, 5.713, 2.916], [2.652, 8.077, 0.559], [6.683, 2.178, 5.171], [3.967, 1.077, 4.754], [2.807, 0.343, 2.102], [4.885, 6.157, 0.006], [4.338, 3.616, 9.316], [9.402, 9.259, 0.199], [8.286, 6.219, 6.072], [6.539, 5.123, 8.303], [0.512, 7.718, 2.455], [6.569, 8.267, 4.476]]}}, "run_times": ["a learned potential's quench at 7 K/ps in LAMMPS, 4 melts to a run, 4 runs (399 atoms): 3,549 to 3,982 s each on 4 vCPUs (AMD EPYC).", "a learned potential's quench of 6 small cells in LAMMPS (79 atoms): 274 s on 4 vCPUs (AMD EPYC).", "r²SCAN relaxation, 6 runs (79 to 81 atoms): 25 to 67 s each on 16 vCPUs (AMD EPYC, Intel Xeon).", "r²SCAN single point, 6 runs (79 to 81 atoms): 6 to 11 s each on 16 vCPUs (AMD EPYC).", "HSE06 single point, 6 runs (79 to 81 atoms): 12 to 23 s each on 16 vCPUs (AMD EPYC)."]}